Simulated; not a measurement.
{"film": "amorphous In–Zn oxide (In:Zn = 1:2)", "defect": "one H in an oxygen vacancy", "series": "Single H atoms in oxygen vacancies in amorphous In–Zn oxide (In:Zn = 1:2), from site to site", "method": "Plane-wave PAW DFT in our DFT code, at the one k-point (¼, ¼, ¼) and at the film's own fixed lattice. r²SCAN found the structures, with the middle of a smooth cutoff at 330 eV in the searches and then at 540 eV. HSE06, DD-PBE0 and HISS are single points at those structures, at 510 eV. DD-PBE0 has 1/ε∞ = 0.249 of exact exchange, by the film's calculated ε∞, and HISS is a double range-separated hybrid. An even number of electrons was relaxed without spin, and then tested for a lower magnetic state in r²SCAN, but in the hybrids only at saddles with a narrow gap. \"HSE06, relaxed\" is no single point, but has each structure converged again in HSE06. At each charge DFT relaxed starting structures about the site, and for a full shell that stayed there a learned potential proposed more. The lowest form at the site was taken, which needn't be the lowest in the cell. Where hops were searched, it then settled, step by step, into any lower minimum that it reaches with its electrons kept, either over less than 0.2 eV or, if that minimum is no hop away, by a way no higher than its lowest hop. Values are for the settled form unless they say otherwise. Only forms with the H on metal were searched, and a hydroxyl beside trapped electrons may lie lower. Further electrons count as the defect's if a metal within 4.2 Å of the H has a good share of them, so their trap may be a new bond beside it. Some starts at −1 moved metals or an O by 1 to 3 Å to make room for one, and how fast such a form arises is unknown. The learned potential followed up only the first round of those starts, and only where that gave a new or lower form. A hop moves an O or H by over 1.5 Å to another site, or changes what an H is bonded to. It keeps any trapped electrons at every minimum and saddle on its way, and in r²SCAN has a barrier back of at least 0.15 eV. Its barrier is r²SCAN's highest saddle over the start, with no zero-point energy or correction for images. Where it has several, those within 0.1 eV of that one were tested too, and some lower ones, as where its prefactor is large. Its rate adds the waiting time over any of them that lengthens the wait by a quarter or more in some method. An untested one may still be the slowest. A rate is along that one way, and counts no time in any minimum but the start. A hop's end may fall further. A single hop may be undone, so these aren't the activation energies of diffusion. Climbing-image nudged elastic bands (NEBs) ran towards the likeliest neighbouring minima. A saddle was sought at each hump, and any that converged was relaxed down both sides, until saddles, or NEBs with no hump, joined the two ends, or a few rounds had run. The lowest hops found are given, with each sort of end in turn. Rates are from harmonic transition-state theory with quantum modes and no thermal expansion, times Skodje and Truhlar's tunnelling factor for a parabolic barrier. A prefactor is one saddle's rate divided by exp(−barrier/kT), so it includes the zero-point energy, which the barrier leaves out. Every method's rate has r²SCAN's prefactor, in which any other mode within 15 cm⁻¹ of zero counts as 15. The modes are the whole cell's, at the lower cutoff. Structures and charges are r²SCAN's. In, Ga and Zn count as bonded to O within 2.65, 2.35 and 2.5 Å, and to H within 2.45, 2.2 and 2.25. A bond to O is broken or made if it passes that by 0.15 Å on both sides. Coordinates are in Å from the O, the vacant site, the H or the middle of two H.", "film's_making": "The film is modelled by 7 cubic, periodic and stoichiometric cells of 156 atoms, with no surface and no hydrogen of their own. A learned potential cooled each from a melt, at 10 K/ps from 1,900 to 700 K, at no pressure. 1 more of this film's cells was dropped for beginning to crystallise. r²SCAN relaxed the cells to zero pressure, though a cube keeps a shear stress of about 1 GPa, and aged them: it put a vacancy (neutral, and +2) or a proton at each O, or a hydride beside each metal atom, relaxed, undid that and relaxed again, and kept any form that was over 0.04 eV lower with no O–O or metal–metal bond. A wider search can still find lower ones. A sputtered or ALD film isn't made so, and its structure may differ.", "known_errors": "At 34 sites r²SCAN's search was repeated with twice the effort and another seed. Of their 50 lowest barriers, 37 stayed within 0.05 eV. The rest moved by a median of 24%, and three several-fold, mostly as the defect began in another form. At the full cutoff and with opposite finite differences, 12 hops' r²SCAN prefactors moved by 0.08 of a decade (root mean square; 20%), but the harmonic approximation itself wasn't tested. Converged again in cells eight times as large, in r²SCAN at the lower cutoff, 61 barriers moved by 0.10 eV (root mean square; 12% of their mean), and most where the defect rearranges the film widely. Nine more had saddles whose filled level lay over r²SCAN's conduction edge or within 0.3 eV of it, and at least four of those ionised. Even with their electrons kept at the defect, the nine fell by 25% on average (17% in HSE06 at those structures), and two by over 75%. At the same structures, 31 r²SCAN barriers differed in VASP by 0.05 eV (root mean square; 6%). Against the RPA at the same structures, 36 barriers of defects with H were on average 12% lower in r²SCAN, and 7 to 8% in HSE06 and DD-PBE0, while HISS's scattered by 12%. For 24 of bare vacancies, the root mean square difference was 5% in HSE06 and DD-PBE0, 10% in r²SCAN and 14% in HISS.", "lab_check": "We found no measured barrier or rate that is known to be this defect's, so these values are unchecked. Models of films' anneals and transistors' drift that were built on like calculations have missed their tests against measurements.", "cell": {"atoms": "In24 Zn48 O84", "side_Å": 12.61, "film's_density_g/cm³": 6.17}, "site": "cell 6, site 117 (In2Zn2), an O that was chosen at random, apart from its cell's others", "charges": [{"charge": "+1", "start": {"vacant_O_site_in_the_perfect_film": {"its_metals_(and_how_many_O_each_has)": "Zn at 1.99 Å (4 O), Zn at 2.00 Å (4 O), In at 2.11 Å (6 O), In at 2.29 Å (6 O)", "Bader_charge_e": -1.29, "electron's_potential_energy_over_the_mean_at_O_eV": -0.13}, "hydrogen_is": "H on metal", "hydrogen": [{"nearest_O_Å": 2.631, "its_metals": "Zn at 1.69 Å (3 O), In at 2.08 Å (5 O), Zn at 2.16 Å (4 O)", "Bader_charge_e": -0.5}]}, "search": "36 relaxations at neighbouring places, 25 NEBs and 37 saddles", "hops": [{"hop": "from H on metal to a hydroxyl", "saddles_on_the_way": 1, "H_moves_Å": [3.27], "film's_change": {"furthest_move": "In by 0.62 Å", "move_over_0.5_Å": "1 In", "bonds_broken": "1 In–O"}, "saddle": {"its_unstable_mode_moves_most": "H", "hydrogen": [{"nearest_O_Å": 1.482, "its_metals": "Zn at 1.78 Å (3 O), In at 2.17 Å (5 O), In at 2.33 Å (5 O)", "Bader_charge_e": -0.11}], "atoms_within_3.5_Å_of_the_moving_H_xyz": "H 0.00 0.00 0.00; O -0.31 -1.39 0.39; Zn -1.19 1.16 -0.64; In 1.44 1.45 0.71; In 1.37 -1.66 -0.89; O -2.08 0.43 1.02; O 2.22 -0.72 0.88; In -0.77 -0.28 2.49; O -2.00 -0.31 -1.74; In -2.42 -1.57 -0.01; O 0.48 1.35 2.71; O 0.82 -1.08 -2.95; Zn -0.75 -0.03 -3.24", "imaginary_wavenumber_cm⁻¹": 1267}, "end": {"hydrogen_is": "a hydroxyl", "hydrogen": [{"nearest_O_Å": 0.967, "next_O_Å": 2.02, "between_those_O_Å": 2.81, "nearest_O's_metals": "In at 2.18 Å (5 O), In at 2.19 Å (6 O)", "Bader_charge_e": 0.57}], "trapped_electrons": {"of_the_highest_filled_level": "Zn with 3 O has 17% (and gains 0.47 e), In with 5 O has 14% (and gains 0.47 e)", "closest_of_those_metals": "Zn–In at 2.73 Å, against 3.38 in the perfect film"}}, "end_over_the_start_eV": {"r²SCAN": -0.05, "HSE06": -0.16, "DD-PBE0": -0.14, "HISS": -0.04, "HSE06, relaxed": -0.15}, "barrier_eV": {"r²SCAN": 1.3, "HSE06": 1.3, "DD-PBE0": 1.31, "HISS": 1.47, "HSE06, relaxed": 1.31}, "barrier's_range_across_methods": {"eV": 0.16, "percent_of_their_mean": 12}, "zero-point_change_eV": -0.02, "rates": {"100 °C": {"prefactor_THz": 29.0, "log10_of_the_rate_per_second": {"r²SCAN": -4.1, "HSE06": -4.1, "DD-PBE0": -4.3, "HISS": -6.3, "HSE06, relaxed": -4.3}, "range_in_decades": 2.2, "H's_rate_over_D's": 3.2}, "250 °C": {"prefactor_THz": 13.0, "log10_of_the_rate_per_second": {"r²SCAN": 0.6, "HSE06": 0.6, "DD-PBE0": 0.5, "HISS": -1.0, "HSE06, relaxed": 0.5}, "range_in_decades": 1.6, "H's_rate_over_D's": 2.0}, "400 °C": {"prefactor_THz": 10.0, "log10_of_the_rate_per_second": {"r²SCAN": 3.3, "HSE06": 3.3, "DD-PBE0": 3.2, "HISS": 2.0, "HSE06, relaxed": 3.2}, "range_in_decades": 1.2, "H's_rate_over_D's": 1.7}}}, {"hop": "from H on metal to a hydroxyl", "saddles_on_the_way": 1, "H_moves_Å": [1.27], "film's_change": {"furthest_move": "O by 0.90 Å", "move_over_0.5_Å": "2 O and 1 Zn", "bonds_broken": "1 Zn–O", "bonds_made": "2 Zn–O"}, "saddle": {"its_unstable_mode_moves_most": "H", "hydrogen": [{"nearest_O_Å": 1.367, "next_O_Å": 2.71, "between_those_O_Å": 3.34, "nearest_O's_metals": "Zn at 1.98 Å (4 O), In at 2.15 Å (5 O), In at 2.27 Å (5 O)", "its_metals": "Zn at 1.86 Å (3 O), Zn at 2.22 Å (4 O), In at 2.30 Å (5 O), In at 2.45 Å (5 O)", "Bader_charge_e": -0.04}], "atoms_within_3.5_Å_of_the_moving_H_xyz": "H 0.00 0.00 0.00; O 0.37 -0.84 -1.01; Zn -1.70 0.52 0.55; Zn 0.61 1.72 -1.26; In 0.88 0.91 1.92; In 0.68 -2.29 0.54; Zn -1.30 -0.61 -2.06; O 2.07 1.72 0.30; O -2.50 -1.02 -0.52; O -0.81 1.24 -2.47; O 1.60 -1.26 2.14; O -0.98 -2.40 1.89; O -2.38 2.22 -0.21; In 2.35 -0.89 -2.11; O -2.56 -0.18 2.17; O 2.15 1.23 -2.43", "imaginary_wavenumber_cm⁻¹": 1339}, "end": {"hydrogen_is": "a hydroxyl", "hydrogen": [{"nearest_O_Å": 0.989, "next_O_Å": 2.64, "between_those_O_Å": 2.87, "nearest_O's_metals": "Zn at 2.03 Å (4 O), In at 2.24 Å (5 O), In at 2.33 Å (5 O)", "Bader_charge_e": 0.47}], "trapped_electrons": {"of_the_highest_filled_level": "Zn with 3 O has 14% (and gains 0.42 e), In with 5 O has 13% (and gains 0.47 e)", "closest_of_those_metals": "Zn–In at 2.85 Å, against 3.38 in the perfect film"}}, "end_over_the_start_eV": {"r²SCAN": 0.88, "HSE06": 0.89, "DD-PBE0": 0.91, "HISS": 1.17, "HSE06, relaxed": 0.87}, "barrier_eV": {"r²SCAN": 1.38, "HSE06": 1.46, "DD-PBE0": 1.48, "HISS": 1.75, "HSE06, relaxed": 1.47}, "barrier's_range_across_methods": {"eV": 0.37, "percent_of_their_mean": 25}, "zero-point_change_eV": -0.06, "rates": {"100 °C": {"prefactor_THz": 100.0, "log10_of_the_rate_per_second": {"r²SCAN": -4.6, "HSE06": -5.8, "DD-PBE0": -6.0, "HISS": -9.6, "HSE06, relaxed": -5.9}, "range_in_decades": 5.0, "H's_rate_over_D's": 3.9}, "250 °C": {"prefactor_THz": 33.0, "log10_of_the_rate_per_second": {"r²SCAN": 0.2, "HSE06": -0.6, "DD-PBE0": -0.7, "HISS": -3.4, "HSE06, relaxed": -0.7}, "range_in_decades": 3.6, "H's_rate_over_D's": 2.1}, "400 °C": {"prefactor_THz": 22.0, "log10_of_the_rate_per_second": {"r²SCAN": 3.0, "HSE06": 2.4, "DD-PBE0": 2.3, "HISS": 0.2, "HSE06, relaxed": 2.3}, "range_in_decades": 2.8, "H's_rate_over_D's": 1.8}}, "notes": ["At the end, in r²SCAN, the highest filled level lies over the conduction edge or within 0.3 eV of it, so in a larger cell the band may take its electrons."]}, {"hop": "H moves among the metals", "saddles_on_the_way": 2, "H_moves_Å": [3.44], "film's_change": {"furthest_move": "O by 1.32 Å", "move_over_0.5_Å": "4 O, 1 In and 1 Zn", "bonds_broken": "1 In–O and 3 Zn–O", "bonds_made": "1 In–O and 1 Zn–O"}, "saddle": {"its_unstable_mode_moves_most": "O", "hydrogen": [{"nearest_O_Å": 2.642, "its_metals": "Zn at 1.71 Å (3 O), In at 1.90 Å (4 O), In at 2.42 Å (4 O)", "Bader_charge_e": -0.46}], "moving_O's_metals": "Zn at 1.98 Å (5 O), In at 2.08 Å (5 O), In at 2.12 Å (4 O)", "atoms_within_3.5_Å_of_the_moving_O_xyz": "O 0.00 0.00 0.00; Zn -0.25 0.22 1.95; In -0.94 1.44 -1.18; In 1.60 -1.36 0.27; H 2.51 -0.28 -1.01; O 0.50 -1.70 2.10; Zn -1.71 -1.65 -1.43; Zn 2.14 1.37 -1.29; O 0.71 1.21 -2.58; O -1.92 -0.03 -2.37; O -2.31 1.97 0.32; O -1.98 -2.55 0.21; O 1.72 0.69 2.66; O -2.20 -0.31 2.40", "imaginary_wavenumber_cm⁻¹": 51}, "end": {"hydrogen_is": "H on metal", "hydrogen": [{"nearest_O_Å": 2.662, "its_metals": "Zn at 1.61 Å (3 O), In at 1.90 Å (5 O)", "Bader_charge_e": -0.44}]}, "end_over_the_start_eV": {"r²SCAN": 1.32, "HSE06": 1.43, "DD-PBE0": 1.43, "HISS": 1.56, "HSE06, relaxed": 1.43}, "barrier_eV": {"r²SCAN": 1.52, "HSE06": 1.62, "DD-PBE0": 1.63, "HISS": 1.74, "HSE06, relaxed": 1.64}, "barrier's_range_across_methods": {"eV": 0.22, "percent_of_their_mean": 14}, "zero-point_change_eV": -0.01, "rates": {"100 °C": {"prefactor_THz": 34.0, "log10_of_the_rate_per_second": {"r²SCAN": -6.9, "HSE06": -8.4, "DD-PBE0": -8.4, "HISS": -9.9, "HSE06, relaxed": -8.6}, "range_in_decades": 3.0, "H's_rate_over_D's": 0.9}, "250 °C": {"prefactor_THz": 38.0, "log10_of_the_rate_per_second": {"r²SCAN": -1.0, "HSE06": -2.1, "DD-PBE0": -2.1, "HISS": -3.2, "HSE06, relaxed": -2.2}, "range_in_decades": 2.1, "H's_rate_over_D's": 0.9}, "400 °C": {"prefactor_THz": 40.0, "log10_of_the_rate_per_second": {"r²SCAN": 2.3, "HSE06": 1.4, "DD-PBE0": 1.4, "HISS": 0.6, "HSE06, relaxed": 1.3}, "range_in_decades": 1.7, "H's_rate_over_D's": 1.0}}}]}], "note_on_the_runs": "A run of rough relaxations has up to four, with the time of all and the steps of the longest.", "run_times": ["rough r²SCAN relaxations of a search, in our DFT code, 9 runs (156 atoms): 155 to 465 s each on 8 vCPUs (AMD EPYC).", "rough r²SCAN bands, with their saddles and descents, in our DFT code, 25 runs (156 atoms): 78 to 1,254 s each on 8 vCPUs (AMD EPYC).", "r²SCAN saddle search and single point, in our DFT code, 3 runs (156 atoms): 163 to 470 s each on 8 vCPUs (AMD EPYC, Intel Xeon).", "single points in HSE06, DD-PBE0, HISS, with the search for lower states, in our DFT code, 5 runs (156 atoms): 507 to 2,938 s each on 16 vCPUs (AMD EPYC, Intel Xeon).", "HSE06 saddle search and single point, in our DFT code, 3 runs (156 atoms): 679 to 3,208 s each on 16 vCPUs (AMD EPYC, Intel Xeon).", "r²SCAN relaxation and single point, in our DFT code, 3 runs (156 atoms): 155 to 395 s each on 8 vCPUs (AMD EPYC, Intel Xeon).", "single points in HSE06, DD-PBE0, HISS, with the search for lower states, in our DFT code (156 atoms): 38 s on one H100.", "HSE06 relaxation and single point, in our DFT code, 2 runs (156 atoms): 23 to 30 s each on one H100.", "the whole cell's rough r²SCAN force constants, by finite differences, in our DFT code, 4 runs (156 atoms): 8,324 to 18,587 s each on 4 vCPUs (AMD EPYC, Intel Xeon).", "HSE06 relaxation and single point, in our DFT code (156 atoms): 1,085 s on 16 vCPUs (Intel Xeon)."]}